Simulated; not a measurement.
{"material": "R-3m KErS₂(0001) on Pmn2₁ Ag₃AsS₄(010)", "family": "junctions of semiconductors and insulators", "design": {"substrate": "Ag3AsS4", "film": "KErS2", "fit": 1}, "method": "One abrupt interface between two stoichiometric slabs in vacuum, at 0 K, with the film strained to the substrate. Each crystal was relaxed beforehand in r²SCAN+rVV10 in VASP. The learned potential PET-MAD ranked its faces and endings, and with D3 chose the arrangement, and but for a ferromagnet set the film's thinning and inner displacements and each slab's far face, which DFT holds as they are. r²SCAN+rVV10 in our DFT code (PAW, 480 eV, dipole correction) relaxed up to 6 Å on each side of the interface, and the same atoms of each slab alone, for up to three pairs of endings. The values are those of the pair with the highest work of separation less what its two cuts cost in the potential. Band edges are those of the unstrained bulk crystals in HSE06, plus any spin–orbit shift from r²SCAN in VASP, lined up by the atoms' potentials in each slab's middle, and followed to the interface along any field there.", "check_against_measurements": {"summary": "The valence offsets were compared with published measurements on 103 pairs, whatever face was measured, and the conduction offsets on 40, many of them derived from measured gaps. They were 0.91 and 0.93 eV off (root mean square). Half of the valence offsets were within 0.38 eV, but 19 missed by over 1 eV, and the worst by 3.9 eV. Sorted afterwards, those with a face that is said to be made neutral by a partly filled plane, or with a warning of a field, did no better than predicting no change, and those with a gap of over 6 eV were about 1.2 eV off. The work and the dipole are unchecked. About a fifth of the library was added after this comparison: most of its magnets, ordered alloys and semimetals, every crystal of over 24 atoms, and those with Pr, Nd or a noble gas.", "properties": {"valence offset": {"bar": "missed, with a mean error in a change of 0.92 eV, against a bar of 0.35 and 1.76 for predicting no change", "least_change_taken_as_resolved": "0.95 eV"}, "conduction offset": {"bar": "missed, with a mean error in a change of 0.70 eV, against a bar of 0.35 and 1.42 for predicting no change", "least_change_taken_as_resolved": "0.95 eV"}}}, "known_limit": "Where our DFT code holds a lanthanide's 4f shell in the core, it uses pslibrary's PAW files with an added f projector. That projector was set by agreement with VASP, so a repeat in VASP isn't wholly independent.", "warnings": ["The 4f electrons of Er are held in the core, as for a trivalent atom.", "Nothing tests whether the two crystals would react, or whether this interface could be grown. Other faces, endings or oxygen contents can give very different values."], "caution": "Some of these results are doubtful; see the notes after them.", "substrate": {"formula": "Ag3AsS4", "space_group": "Pmn2_1", "lattice_lengths_A": [7.725, 6.966, 6.558], "face": "(010)", "cells_in_the_ending": 1, "outer_planes_before_relaxing": "S₂, Ag₂ at 0.3 Å, AgAsS at 1.2 Å, S at 1.7 Å", "hse06_gap_eV": 1.59, "spin_orbit_coupling_included": true, "bare_ionisation_energy_eV": 6.25, "bare_electron_affinity_eV": 4.66}, "film": {"formula": "KErS2", "space_group": "R-3m", "lattice_lengths_A": [3.98, 3.98, 21.797], "face": "(0001)", "cells_in_the_ending": 2, "outer_planes_before_relaxing": "K, S₂ at 2.2 Å", "hse06_gap_eV": 3.2, "spin_orbit_coupling_included": true, "bare_ionisation_energy_eV": 1.83, "bare_electron_affinity_eV": -1.37}, "fit": "4 cells of KErS₂(0001) on 1 of Ag₃AsS₄(010), with [1-100] along [001], in 50.7 Å² and 112 atoms; the film is strained by −2.9% and −4.9% in the plane and +2.9% along its normal", "values": {"valence_offset_eV": 1.18, "conduction_offset_eV": 2.79, "work_of_separation_J_per_m2": 0.38, "shortest_distance_across_A": 3.3, "interface_dipole_eV": -3.24, "alignment": "staggered (type II), with the lower conduction edge in Ag₃AsS₄ and the higher valence edge in KErS₂"}, "standard_errors": {"valence_offset_eV": 0.2, "conduction_offset_eV": 0.2}, "definitions": {"valence_offset_eV": "The film's valence edge less the substrate's.", "conduction_offset_eV": "The film's conduction edge less the substrate's.", "work_of_separation_J_per_m2": "The energy to part the interface into two relaxed slabs, with the film still strained.", "shortest_distance_across_A": "The shortest distance between an atom of the substrate and one of the film.", "interface_dipole_eV": "How far joining raises the film's levels against the substrate's, from where a common vacuum level puts them.", "standard_errors": "Rough allowances for tied endings, a field in a slab or charge in r²SCAN's bands. They aren't statistical, and leave out the method's own error."}, "search": ["the learned potential PET-MAD, with D3's dispersion, relaxed 32 placings, and has a work of separation of 0.61 J/m² for this one", "Ag₃AsS₄ ends, before relaxing and in one cell of its face, in S₂, Ag₂ at 0.3 Å, AgAsS at 1.2 Å, S at 1.7 Å", "KErS₂(0001) is made neutral by a partly filled outer plane, and ends, before relaxing and in 2 cells of its face, in K, S₂ at 2.2 Å", "the potential has no spin, and was given Y in place of Er"], "other_endings": [], "bonding": "shortest distance across 3.30 Å (K–S, the film's atom first); contacts within 1.17 times their covalent radii and 0.7 Å of both atoms' shortest: K–S 7.9 per nm² at 3.30–3.46 Å, K–Ag 3.9 per nm² at 3.41 Å", "structure": {"cell_A": [[6.558, 0.0, 0.0], [0.0, 7.725, 0.0], [0.0, 0.0, 64.0]], "symbols": "S S Ag Ag As S Ag S S Ag S As Ag Ag S S S S Ag Ag As S Ag S S Ag S As Ag Ag S S S S Ag Ag As S Ag S S Ag S As Ag Ag S S S S Ag Ag As S Ag S S Ag S As Ag Ag S S K S S Er Er S S K K S S Er Er S S K K S S Er Er S S K K S S Er Er S S K K S S Er Er S S K K S S Er Er S S K", "substrate_atoms": 64, "positions_from_the_learned_potential_A": [[6.11, 2.11, 7.12], [6.11, 5.63, 7.13], [3.9, 1.76, 8.08], [3.9, 5.95, 8.09], [0.22, 3.87, 8.25], [2.41, 3.86, 8.19], [6.39, 0.01, 8.54], [2.48, 0.0, 9.06], [5.9, 3.86, 10.29], [3.29, 3.86, 10.59], [5.66, 7.72, 10.99], [3.47, 7.72, 11.02], [0.34, 2.12, 11.79], [0.34, 5.61, 11.79], [2.79, 1.78, 12.09], [2.79, 5.94, 12.09], [6.07, 2.08, 14.22], [6.07, 5.64, 14.22], [3.62, 1.75, 14.52], [3.62, 5.98, 14.52], [0.19, 3.86, 15.32], [2.37, 3.86, 15.33], [6.53, 0.0, 15.58], [2.55, 0.0, 15.96], [5.83, 3.86, 17.31], [3.25, 3.86, 17.7], [5.65, 0.0, 17.95], [3.47, 0.0, 17.96], [0.34, 2.12, 18.75], [0.34, 5.61, 18.75], [2.79, 1.78, 19.06], [2.79, 5.94, 19.06], [6.07, 2.08, 21.19], [6.07, 5.64, 21.19], [3.62, 1.75, 21.49], [3.62, 5.98, 21.49], [0.19, 3.86, 22.29], [2.37, 3.86, 22.29], [6.53, 0.0, 22.55], [2.55, 0.0, 22.93], [5.83, 3.86, 24.28], [3.25, 3.86, 24.66], [5.65, 0.0, 24.92], [3.47, 0.0, 24.92], [0.34, 2.12, 25.72], [0.34, 5.61, 25.72], [2.79, 1.78, 26.02], [2.79, 5.94, 26.02], [6.07, 2.08, 28.15], [6.07, 5.64, 28.15], [3.6, 1.69, 28.44], [3.6, 6.04, 28.44], [0.21, 3.86, 29.2], [2.41, 3.86, 29.26], [0.0, 7.72, 29.61], [2.6, 7.72, 30.0], [5.82, 3.86, 31.21], [3.18, 3.86, 31.7], [5.73, 7.72, 32.1], [3.51, 7.72, 32.02], [0.75, 2.04, 31.95], [0.76, 5.68, 31.95], [2.85, 1.76, 33.16], [2.85, 5.96, 33.16], [5.75, 1.89, 56.88], [3.54, 1.9, 54.97], [0.3, 7.69, 54.97], [1.37, 1.89, 53.41], [4.63, 7.69, 53.41], [5.73, 1.9, 51.84], [2.44, 7.69, 51.83], [0.24, 7.69, 49.67], [3.52, 1.9, 49.67], [4.62, 7.69, 47.47], [1.34, 1.9, 47.47], [2.43, 7.69, 45.93], [5.71, 1.9, 45.93], [0.23, 7.69, 44.4], [3.51, 1.9, 44.4], [1.33, 1.9, 42.19], [4.61, 7.69, 42.19], [5.68, 1.9, 40.08], [2.42, 7.69, 40.08], [3.48, 1.89, 38.47], [0.23, 7.69, 38.48], [1.3, 1.9, 36.97], [4.57, 7.69, 36.96], [5.64, 1.88, 34.92], [5.75, 5.75, 56.88], [3.54, 5.76, 54.97], [0.3, 3.83, 54.97], [1.37, 5.75, 53.41], [4.63, 3.82, 53.41], [5.73, 5.76, 51.84], [2.44, 3.83, 51.83], [0.24, 3.83, 49.67], [3.52, 5.76, 49.67], [4.62, 3.83, 47.47], [1.34, 5.76, 47.47], [2.43, 3.83, 45.93], [5.71, 5.76, 45.93], [0.23, 3.83, 44.4], [3.51, 5.76, 44.4], [1.33, 5.76, 42.19], [4.61, 3.83, 42.19], [5.68, 5.76, 40.08], [2.42, 3.83, 40.08], [3.48, 5.75, 38.47], [0.23, 3.82, 38.48], [1.3, 5.75, 36.97], [4.57, 3.83, 36.94], [5.65, 5.78, 34.91]], "relaxed_positions_A": [[6.11, 2.11, 7.12], [6.11, 5.63, 7.13], [3.9, 1.76, 8.08], [3.9, 5.95, 8.09], [0.22, 3.87, 8.25], [2.41, 3.86, 8.19], [6.39, 0.01, 8.54], [2.48, 0.0, 9.06], [5.9, 3.86, 10.29], [3.29, 3.86, 10.59], [5.66, 7.72, 10.99], [3.47, 7.72, 11.02], [0.34, 2.12, 11.79], [0.34, 5.61, 11.79], [2.79, 1.78, 12.09], [2.79, 5.94, 12.09], [6.07, 2.08, 14.22], [6.07, 5.64, 14.22], [3.62, 1.75, 14.52], [3.62, 5.98, 14.52], [0.19, 3.86, 15.32], [2.37, 3.86, 15.33], [6.53, 0.0, 15.58], [2.55, 0.0, 15.96], [5.83, 3.86, 17.31], [3.25, 3.86, 17.7], [5.65, 0.0, 17.95], [3.47, 0.0, 17.96], [0.34, 2.12, 18.75], [0.34, 5.61, 18.75], [2.79, 1.78, 19.06], [2.79, 5.94, 19.06], [6.07, 2.08, 21.19], [6.07, 5.64, 21.19], [3.62, 1.75, 21.49], [3.62, 5.98, 21.49], [0.19, 3.86, 22.29], [2.37, 3.86, 22.29], [6.53, 0.0, 22.55], [2.55, 0.0, 22.93], [5.83, 3.86, 24.28], [3.25, 3.86, 24.66], [5.65, 0.0, 24.92], [3.47, 0.0, 24.92], [0.34, 2.12, 25.72], [0.34, 5.61, 25.72], [2.79, 1.78, 26.02], [2.79, 5.94, 26.02], [6.07, 2.08, 28.15], [6.07, 5.64, 28.15], [3.6, 1.71, 28.46], [3.6, 6.01, 28.46], [0.21, 3.86, 29.24], [2.43, 3.86, 29.3], [-0.01, 7.72, 29.58], [2.59, 7.72, 29.99], [5.79, 3.86, 31.25], [3.18, 3.86, 31.76], [5.75, 7.72, 32.08], [3.52, 7.72, 32.03], [0.76, 2.05, 31.97], [0.76, 5.67, 31.97], [2.86, 1.76, 33.19], [2.86, 5.96, 33.19], [5.76, 1.89, 56.89], [3.55, 1.9, 54.98], [0.31, 7.69, 54.99], [1.39, 1.89, 53.42], [4.64, 7.69, 53.42], [5.74, 1.9, 51.86], [2.45, 7.69, 51.85], [0.26, 7.69, 49.68], [3.53, 1.9, 49.68], [4.64, 7.69, 47.48], [1.36, 1.9, 47.48], [2.44, 7.69, 45.95], [5.72, 1.9, 45.95], [0.25, 7.69, 44.41], [3.53, 1.9, 44.41], [1.35, 1.9, 42.21], [4.63, 7.69, 42.21], [5.69, 1.9, 40.01], [2.42, 7.69, 40.02], [3.49, 1.9, 38.46], [0.23, 7.69, 38.46], [1.31, 1.9, 36.96], [4.57, 7.69, 36.96], [5.66, 1.88, 34.95], [5.76, 5.76, 56.89], [3.55, 5.76, 54.98], [0.31, 3.83, 54.99], [1.39, 5.75, 53.42], [4.64, 3.82, 53.42], [5.74, 5.76, 51.86], [2.45, 3.83, 51.85], [0.26, 3.83, 49.68], [3.53, 5.76, 49.68], [4.64, 3.83, 47.48], [1.36, 5.76, 47.48], [2.44, 3.83, 45.95], [5.72, 5.76, 45.95], [0.25, 3.83, 44.41], [3.53, 5.76, 44.41], [1.35, 5.76, 42.21], [4.63, 3.83, 42.21], [5.69, 5.76, 40.01], [2.42, 3.83, 40.02], [3.49, 5.76, 38.46], [0.23, 3.83, 38.46], [1.31, 5.76, 36.96], [4.57, 3.83, 36.95], [5.66, 5.78, 34.94]], "largest_force_eV_per_A": 0.02}, "notes_on_the_results": {"warnings": ["In the slab of KErS₂, the elements' potentials have shifted from the bulk's by amounts that differ by 0.37 eV, and their mean places its edges.", "Alone, the slab of KErS₂ has states deep in its gap, as a face that isn't fully reconstructed does. Its bare levels, the dipole and the work may therefore be far from a real surface's.", "In r²SCAN's narrower gaps the two crystals' bands overlap, so charge that passes between them may make the offsets too small."]}, "run_times": ["structure search with the learned potential PET-MAD and D3 (112 atoms): 140 s on 16 vCPUs (AMD EPYC).", "r²SCAN+rVV10 potentials and edges of a bulk crystal in our DFT code, 2 runs (4 to 16 atoms): 4 to 13 s each on 16 vCPUs (AMD EPYC).", "HSE06 band edges of a bulk crystal in our DFT code (16 atoms): 12 s on 16 vCPUs (Intel Xeon).", "HSE06 band edges of a bulk crystal in our DFT code (4 atoms): 20 s on 16 vCPUs (AMD EPYC).", "r²SCAN+rVV10 relaxation of a slab in our DFT code, 3 runs (48 to 112 atoms): 50 to 653 s each on 16 vCPUs (AMD EPYC).", "r²SCAN+rVV10 single point of a slab in our DFT code, 3 runs (48 to 112 atoms): 40 to 669 s each on 16 vCPUs (AMD EPYC, Intel Xeon)."]}